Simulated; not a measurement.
{"formula": "LiPd2S3", "space_group": "R-3m", "property": "orbital make-up of the electronic states", "method": {"name": "r²SCAN+rVV10, with Löwdin's projections of the states", "program": "our DFT code", "known_error": "In our tests on 61 crystals, our DFT code and VASP agreed within 0.05 eV on a centre and 1 point on a share nine times in ten, but another choice of orbitals often changes a share by 10 to 60% of itself, and typically moves a centre by 0.1 eV, or by 0.3 for an early metal's d and 0.7 for a metal's p."}, "notes": ["Our DFT code projects the states on free atoms' orbitals, made orthogonal by Löwdin's method, and our own script averages over energy, so counts and shares are approximate.", "A shell's centre is the mean energy of the middle 80% of its filled states, over all its element's atoms, and its marks are the means around their 10% and 90% points. Its count includes its share of the bonds, so a formally empty shell has one too.", "Energies are from the valence-band top, and states are counted down to −12 eV, or −17 for S 3p. A shell may have gaps between its marks, so its centre is a mean and needn't be a level. Weight in a distant band can pull a mark far out, and the centre too.", "The shares of the highest filled and the lowest empty state are means over any states that are degenerate with them. Those within 0.3 eV can differ, since a flatter band nearby can outweigh that state.", "The rest of the states lies in shells that aren't named, such as most elements' outer s, or in no orbital, as between the atoms. Most metals' empty p shells aren't projected on, so their neighbours' counts and shares take in part of that weight."], "caution": "The crystal's structure or ground state is in some doubt; see the notes after the results.", "structure": {"cell": {"a": 6.904, "c": 16.311}, "sites": [["Li", "6c", 0, 0, 0.1795], ["Pd", "3a", 0, 0, 0], ["Pd", "9e", 0.5, 0, 0], ["S", "18h", 0.1641, 0.8359, 0.5901]], "relaxed_in": "r²SCAN+rVV10", "starting_structure": "a guess, made by putting other elements into a structure that a learned potential had relaxed, and scaling its cell"}, "values": {"filled_shells": {"Pd 4d": {"electrons_per_atom": 8.8, "centre_eV": -3.01, "lower_mark_eV": -5.4, "upper_mark_eV": -1.0}, "S 3p": {"electrons_per_atom": 4.6, "centre_eV": -3.11, "lower_mark_eV": -5.6, "upper_mark_eV": -0.6}}, "shares_within_0.3_eV_of_the_valence_band_top_percent": {"S 3p": 71, "Pd 4d": 26, "the rest": 3}, "shares_within_0.3_eV_of_the_conduction_band_bottom_percent": {"S 3p": 58, "Pd 4d": 33, "the rest": 9}, "shares_of_the_highest_filled_state_percent": {"S 3p": 72, "Pd 4d": 26, "the rest": 2}, "shares_of_the_lowest_empty_state_percent": {"S 3p": 54, "Pd 4d": 36, "the rest": 10}}, "ground_state": {"method": "r²SCAN+rVV10", "program": "our DFT code", "energy_above_hull_meV_per_atom": 122, "magnetic_order": "none"}, "notes_on_the_results": {"notes": ["The remaining notes are on the crystal's structure and ground state.", "At its size, the gap in r²SCAN+rVV10 is typically 20 to 40% too narrow, by our tests, and can be under half the real one."]}, "run_times": {"this_property": ["Our DFT code, r²SCAN+rVV10 single point with density of states (12 atoms, 5×5×5 k-mesh, 10×10×10 k-mesh for the density of states): 19 s on 16 vCPUs (Intel Xeon)."]}}